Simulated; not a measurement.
{"material": "Pnnm CrB₄(001) on Pbca ZnAs(001)", "family": "metals on semiconductors and insulators", "design": {"substrate": "ZnAs", "film": "CrB4", "fit": 1}, "method": "One abrupt interface between two stoichiometric slabs in vacuum, at 0 K, with the film strained to the substrate. Indices are on the axes of each space group's standard setting. Each crystal was relaxed beforehand in r²SCAN+rVV10 in VASP. The learned potential PET-MAD ranked its faces and endings, and with D3 chose the arrangement, and but for magnetic metals and some other magnets set the film's thinning and inner displacements and each slab's far face, which DFT holds as they are. r²SCAN+rVV10 in our DFT code (PAW, 480 eV, dipole correction) relaxed up to 6 Å on each side of the interface, and the same atoms of each slab alone, for up to three pairs of endings. The values are those of the pair with the highest work of separation less the cost of its two cuts, which is the potential's less what the bare slabs gain in DFT. Band edges are those of the unstrained bulk crystals in HSE06, plus any spin–orbit shift, lined up by the atoms' potentials in each slab's middle, and followed to the interface along any field there. The spin–orbit shifts of ZnAs are from r²SCAN in VASP.", "check_against_measurements": {"summary": "The barriers were compared with published measurements on 249 pairs, whatever face was measured and with a pair's two barriers related by its measured gap, and were 0.45 eV off for electrons and 0.53 for holes (root mean square), with the largest misses on wide gaps. Their differences between two substrates under one metal beat predicting none, though for electrons only narrowly without the gaps of over 5 eV, but those between two metals on one substrate didn't: they were 0.44 eV off against 0.38, though 70% of those measured at 0.2 eV or more had the right sign. The works were compared with those of 62 pairs, mostly from liquid drops on ceramics or glass and then raised by 28% (the median by which the solid metals' calculated surface energies exceed their liquids' measured surface tensions), and were 0.76 J/m² too high on average, most of all on nitrides, SiC and diamond, and their differences were worse than predicting none (1.04 against 0.54 J/m²). The dipole is unchecked. Where two metals' barriers were calculated to differ by 0.65 eV or more, the measured difference was typically a third of that, so a ranking of metals is the calculation's, and may not hold in real contacts. The 25 electron barriers that were calculated at 0.6 eV or less, with 1.5 eV or more for holes, were 0.5 eV too low on average. About a fifth of the library was added after this comparison: most of its magnets, ordered alloys and semimetals, every crystal of over 24 atoms, and those with Pr, Nd or a noble gas. Eleven electron barriers with those metals, seven of them Cr's, were then 0.77 eV off, or 0.43 without Cr on BN, which was 2.2 eV too low. Three more were stopped unfinished.", "properties": {"electron barrier": {"bar": "missed, with an error in a change of substrate of 0.63 eV, against a bar of 0.40 and 1.31 for predicting no change", "least_change_taken_as_resolved": "0.65 eV"}, "hole barrier": {"bar": "missed, with an error in a change of substrate of 0.80 eV, against a bar of 0.40 and 1.71 for predicting no change", "least_change_taken_as_resolved": "0.8 eV"}}, "failed": {"a barrier's change between two metals on one substrate": "an error of 0.44 eV, against a bar of 0.40 and 0.38 for predicting no change", "work of separation": "an error in a change of 1.04 J/m², against a bar of 0.45 and 0.54 for predicting no change"}}, "known_limit": "Against measurements of liquid metals on crystals with a gap, this method's works of separation did worse than predicting no change. They are those of ideal, clean faces, and can be many times the measured ones, above all on diamond, SiC and nitrides.", "warnings": ["Nothing tests how far the two crystals would react in time, or whether this interface could be grown. Other faces, endings or oxygen contents can give very different values."], "caution": "Some of these results are doubtful; see the notes after them.", "substrate": {"formula": "ZnAs", "space_group": "Pbca", "lattice_lengths_A": [5.661, 7.215, 7.531], "face": "(001)", "cells_in_the_ending": 1, "outer_planes_before_relaxing": "Zn₂As₂, Zn₂As₂ at 1.9 Å", "on_the_relaxed_bare_face": "each element's outermost atom lies at a depth of 0.0 Å for As and 0.6 Å for Zn", "hse06_gap_eV": 0.91, "r2scan_rvv10_gap_without_spin_orbit_coupling_eV": 0.78, "spin_orbit_coupling_included": true, "bare_ionisation_energy_eV": 4.85, "bare_electron_affinity_eV": 3.94}, "film": {"formula": "CrB4", "space_group": "Pnnm", "lattice_lengths_A": [4.706, 5.452, 2.845], "face": "(001)", "cells_in_the_ending": 1, "outer_planes_before_relaxing": "CrB₄, CrB₄ at 1.4 Å, CrB₄ at 2.8 Å", "on_the_relaxed_bare_face": "each element's outermost atom lies at a depth of 0.0 Å for B and 0.1 Å for Cr", "note": "The lattice lengths are the unstrained crystal's, and the bare levels the strained film's.", "bare_work_function_eV": 4.65}, "fit": "3 cells of CrB₄(001) on 2 of ZnAs(001), with [010] along [100], in 81.7 Å² and 201 atoms; the film is strained by +3.8% and +2.2% in the plane and −1.4% along its normal", "values": {"electron_barrier_eV": 0.48, "hole_barrier_eV": 0.43, "work_of_separation_J_per_m2": 1.85, "shortest_distance_across_A": 2.13, "interface_dipole_eV": 0.23}, "standard_errors": {}, "definitions": {"electron_barrier_eV": "The substrate's conduction edge less the Fermi level.", "hole_barrier_eV": "The Fermi level less the substrate's valence edge.", "work_of_separation_J_per_m2": "The energy to part the interface into two relaxed slabs, with the film still strained.", "shortest_distance_across_A": "The shortest distance between an atom of the substrate and one of the film.", "interface_dipole_eV": "How far joining raises the film's levels against the substrate's, from where a common vacuum level puts them."}, "search": ["the learned potential PET-MAD, with D3's dispersion, relaxed 32 placings, and has a work of separation of 1.98 J/m² for this one", "ZnAs ends, before relaxing and in one cell of its face, in Zn₂As₂, Zn₂As₂ at 1.9 Å", "CrB₄ ends, before relaxing and in one cell of its face, in CrB₄, CrB₄ at 1.4 Å, CrB₄ at 2.8 Å"], "other_endings": [], "bonding": "shortest distance across 2.13 Å (B–Zn, the film's atom first); contacts within 1.17 times their covalent radii and 0.7 Å of both atoms' shortest: B–Zn 8.6 per nm² at 2.13–2.38 Å, B–As 2.4 per nm² at 2.23–2.28 Å, Cr–As 3.7 per nm² at 2.42–2.49 Å, Cr–Zn 4.9 per nm² at 2.58–2.85 Å", "structure": {"cell_A": [[5.661, 0.0, 0.0], [0.0, 14.43, 0.0], [0.0, 0.0, 44.8]], "symbols": "Zn Zn As As As As Zn Zn Zn Zn As As As As Zn Zn Zn Zn As As As As Zn Zn Zn Zn As As As As Zn Zn Zn Zn As As As As Zn Zn Zn Zn As As As As Zn Zn Zn Zn As As As As Zn Zn Zn Zn As As As As Zn Zn Zn Zn As As As As Zn Zn Zn Zn As As As As Zn Zn Zn Zn As As As As Zn Zn Zn Zn As As As As Zn Zn Cr B B B B Cr B B B B Cr B B B B Cr B B B B Cr B B B B Cr B B B B Cr B B B B Cr B B B B Cr B B B B Cr B B B B Cr B B B B Cr B B B B Cr B B B B Cr B B B B Cr B B B B Cr B B B B Cr B B B B Cr B B B B Cr B B B B Cr B B B B Cr B B B B", "substrate_atoms": 96, "positions_from_the_learned_potential_A": [[2.89, 6.19, 7.63], [5.59, 2.58, 7.63], [3.6, 4.0, 7.08], [4.89, 0.39, 7.08], [2.08, 3.06, 8.74], [0.74, 6.67, 8.74], [3.31, 1.01, 9.05], [5.17, 4.62, 9.04], [0.28, 0.87, 10.72], [2.55, 4.47, 10.72], [4.86, 3.09, 10.99], [3.63, 6.69, 10.99], [0.78, 4.14, 12.5], [2.05, 0.53, 12.5], [5.44, 6.38, 12.74], [3.05, 2.77, 12.74], [2.61, 6.38, 14.5], [0.22, 2.77, 14.5], [3.61, 4.14, 14.74], [4.88, 0.53, 14.74], [2.05, 3.07, 16.26], [0.78, 6.68, 16.26], [3.05, 0.84, 16.5], [5.44, 4.44, 16.5], [0.22, 0.84, 18.26], [2.61, 4.44, 18.26], [4.88, 3.07, 18.5], [3.61, 6.68, 18.5], [0.78, 4.14, 20.03], [2.05, 0.53, 20.03], [5.44, 6.38, 20.27], [3.05, 2.77, 20.27], [2.61, 6.38, 22.03], [0.22, 2.77, 22.03], [3.61, 4.14, 22.27], [4.88, 0.53, 22.27], [2.06, 3.07, 23.79], [0.76, 6.65, 23.78], [3.07, 0.85, 24.01], [5.45, 4.41, 24.05], [0.23, 0.94, 25.76], [2.81, 4.51, 25.63], [4.97, 3.18, 26.2], [3.5, 6.77, 26.13], [0.95, 4.66, 27.43], [2.02, 0.49, 27.48], [4.86, 6.55, 28.14], [2.97, 2.72, 27.61], [2.89, 13.41, 7.63], [5.59, 9.8, 7.63], [3.6, 11.21, 7.08], [4.89, 7.61, 7.08], [2.08, 10.28, 8.74], [0.74, 13.88, 8.74], [3.31, 8.22, 9.05], [5.17, 11.83, 9.04], [0.28, 8.08, 10.72], [2.55, 11.69, 10.72], [4.86, 10.3, 10.99], [3.63, 13.91, 10.99], [0.78, 11.36, 12.5], [2.05, 7.75, 12.5], [5.44, 13.59, 12.74], [3.05, 9.99, 12.74], [2.61, 13.59, 14.5], [0.22, 9.99, 14.5], [3.61, 11.36, 14.74], [4.88, 7.75, 14.74], [2.05, 10.29, 16.26], [0.78, 13.9, 16.26], [3.05, 8.05, 16.5], [5.44, 11.66, 16.5], [0.22, 8.05, 18.26], [2.61, 11.66, 18.26], [4.88, 10.29, 18.5], [3.61, 13.9, 18.5], [0.78, 11.36, 20.03], [2.05, 7.75, 20.03], [5.44, 13.59, 20.27], [3.05, 9.99, 20.27], [2.61, 13.59, 22.03], [0.22, 9.99, 22.03], [3.61, 11.36, 22.27], [4.88, 7.75, 22.27], [2.05, 10.31, 23.79], [0.79, 13.95, 23.8], [2.99, 8.06, 24.0], [5.48, 11.72, 24.0], [0.02, 8.03, 25.66], [2.74, 11.65, 25.72], [5.0, 10.32, 26.01], [3.63, 13.88, 26.0], [0.92, 11.14, 27.74], [1.66, 7.73, 27.42], [5.5, 13.52, 27.62], [3.18, 9.93, 27.59], [1.81, 13.68, 37.71], [5.28, 3.41, 37.63], [4.0, 14.34, 37.63], [3.63, 3.08, 37.72], [5.65, 0.24, 37.71], [4.64, 1.66, 36.44], [1.07, 0.91, 36.52], [2.55, 2.41, 36.53], [2.83, 0.59, 36.5], [0.79, 2.73, 36.5], [1.81, 13.69, 35.04], [5.38, 3.28, 35.06], [3.89, 0.04, 35.06], [3.62, 2.99, 35.06], [5.66, 0.33, 35.06], [4.64, 1.66, 33.68], [1.05, 0.85, 33.68], [2.56, 2.47, 33.68], [2.82, 0.6, 33.68], [0.8, 2.72, 33.68], [1.8, 13.68, 32.32], [5.38, 3.31, 32.28], [3.88, 0.03, 32.31], [3.62, 3.01, 32.31], [5.65, 0.32, 32.31], [4.63, 1.64, 30.96], [1.05, 0.87, 30.86], [2.57, 2.43, 30.89], [2.8, 0.6, 30.86], [0.82, 2.69, 30.88], [1.78, 13.67, 29.6], [5.3, 3.36, 29.79], [3.96, 14.34, 29.75], [3.63, 3.03, 29.6], [5.6, 0.23, 29.69], [1.81, 4.06, 37.71], [5.28, 8.22, 37.63], [4.0, 4.72, 37.63], [3.63, 7.89, 37.72], [5.65, 5.05, 37.71], [4.64, 6.47, 36.44], [1.07, 5.72, 36.52], [2.55, 7.22, 36.53], [2.83, 5.4, 36.5], [0.79, 7.54, 36.5], [1.81, 4.07, 35.04], [5.38, 8.09, 35.06], [3.89, 4.85, 35.06], [3.62, 7.8, 35.06], [5.66, 5.14, 35.06], [4.64, 6.47, 33.68], [1.05, 5.66, 33.68], [2.56, 7.28, 33.68], [2.82, 5.41, 33.68], [0.8, 7.53, 33.68], [1.81, 4.08, 32.3], [5.4, 8.08, 32.28], [3.9, 4.86, 32.28], [3.63, 7.8, 32.27], [0.01, 5.16, 32.28], [4.66, 6.49, 30.86], [1.08, 5.71, 30.8], [2.57, 7.26, 30.8], [2.83, 5.41, 30.83], [0.81, 7.57, 30.81], [1.84, 4.0, 29.59], [5.34, 8.3, 29.62], [3.99, 4.72, 29.72], [3.7, 7.94, 29.65], [0.01, 5.02, 29.56], [1.81, 8.87, 37.71], [5.28, 13.03, 37.63], [4.0, 9.53, 37.63], [3.63, 12.7, 37.72], [5.65, 9.86, 37.71], [4.64, 11.28, 36.44], [1.07, 10.53, 36.52], [2.55, 12.03, 36.53], [2.83, 10.21, 36.5], [0.79, 12.35, 36.5], [1.81, 8.88, 35.04], [5.38, 12.9, 35.06], [3.89, 9.66, 35.06], [3.62, 12.61, 35.06], [5.66, 9.95, 35.06], [4.64, 11.28, 33.68], [1.05, 10.47, 33.68], [2.56, 12.09, 33.68], [2.82, 10.22, 33.68], [0.8, 12.34, 33.68], [1.82, 8.87, 32.28], [5.38, 12.9, 32.32], [3.9, 9.65, 32.29], [3.61, 12.62, 32.29], [0.01, 9.93, 32.28], [4.63, 11.28, 30.99], [1.07, 10.51, 30.87], [2.51, 12.02, 30.86], [2.85, 10.2, 30.87], [0.77, 12.33, 30.89], [1.85, 8.9, 29.52], [5.24, 12.99, 29.78], [4.01, 9.61, 29.61], [3.6, 12.67, 29.66], [0.03, 10.06, 29.43]], "relaxed_positions_A": [[2.89, 6.19, 7.63], [5.59, 2.58, 7.63], [3.6, 4.0, 7.08], [4.89, 0.39, 7.08], [2.08, 3.06, 8.74], [0.74, 6.67, 8.74], [3.31, 1.01, 9.05], [5.17, 4.62, 9.04], [0.28, 0.87, 10.72], [2.55, 4.47, 10.72], [4.86, 3.09, 10.99], [3.63, 6.69, 10.99], [0.78, 4.14, 12.5], [2.05, 0.53, 12.5], [5.44, 6.38, 12.74], [3.05, 2.77, 12.74], [2.61, 6.38, 14.5], [0.22, 2.77, 14.5], [3.61, 4.14, 14.74], [4.88, 0.53, 14.74], [2.05, 3.07, 16.26], [0.78, 6.68, 16.26], [3.05, 0.84, 16.5], [5.44, 4.44, 16.5], [0.22, 0.84, 18.26], [2.61, 4.44, 18.26], [4.88, 3.07, 18.5], [3.61, 6.68, 18.5], [0.78, 4.14, 20.03], [2.05, 0.53, 20.03], [5.44, 6.38, 20.27], [3.05, 2.77, 20.27], [2.61, 6.38, 22.03], [0.22, 2.77, 22.03], [3.61, 4.14, 22.27], [4.88, 0.53, 22.27], [2.05, 3.05, 23.79], [0.76, 6.63, 23.77], [3.08, 0.83, 24.04], [5.44, 4.39, 24.09], [0.2, 0.89, 25.79], [2.83, 4.48, 25.63], [4.95, 3.13, 26.23], [3.48, 6.75, 26.12], [0.95, 4.64, 27.47], [2.01, 0.48, 27.49], [4.88, 6.58, 28.12], [2.92, 2.74, 27.67], [2.89, 13.41, 7.63], [5.59, 9.8, 7.63], [3.6, 11.21, 7.08], [4.89, 7.61, 7.08], [2.08, 10.28, 8.74], [0.74, 13.88, 8.74], [3.31, 8.22, 9.05], [5.17, 11.83, 9.04], [0.28, 8.08, 10.72], [2.55, 11.69, 10.72], [4.86, 10.3, 10.99], [3.63, 13.91, 10.99], [0.78, 11.36, 12.5], [2.05, 7.75, 12.5], [5.44, 13.59, 12.74], [3.05, 9.99, 12.74], [2.61, 13.59, 14.5], [0.22, 9.99, 14.5], [3.61, 11.36, 14.74], [4.88, 7.75, 14.74], [2.05, 10.29, 16.26], [0.78, 13.9, 16.26], [3.05, 8.05, 16.5], [5.44, 11.66, 16.5], [0.22, 8.05, 18.26], [2.61, 11.66, 18.26], [4.88, 10.29, 18.5], [3.61, 13.9, 18.5], [0.78, 11.36, 20.03], [2.05, 7.75, 20.03], [5.44, 13.59, 20.27], [3.05, 9.99, 20.27], [2.61, 13.59, 22.03], [0.22, 9.99, 22.03], [3.61, 11.36, 22.27], [4.88, 7.75, 22.27], [2.05, 10.29, 23.78], [0.79, 13.93, 23.79], [3.0, 8.05, 24.03], [5.47, 11.71, 24.02], [0.02, 7.99, 25.69], [2.66, 11.63, 25.75], [4.94, 10.3, 25.98], [3.61, 13.85, 26.01], [0.81, 11.18, 27.68], [1.68, 7.78, 27.45], [5.5, 13.47, 27.62], [3.13, 9.98, 27.64], [1.84, 13.68, 37.78], [5.31, 3.4, 37.7], [4.03, 14.34, 37.7], [3.66, 3.08, 37.79], [5.68, 0.24, 37.78], [4.67, 1.66, 36.5], [1.1, 0.9, 36.59], [2.58, 2.41, 36.59], [2.86, 0.59, 36.57], [0.82, 2.72, 36.57], [1.84, 13.68, 35.11], [5.41, 3.28, 35.13], [3.92, 0.03, 35.13], [3.65, 2.99, 35.13], [5.69, 0.33, 35.12], [4.67, 1.66, 33.75], [1.08, 0.85, 33.74], [2.59, 2.46, 33.74], [2.85, 0.6, 33.74], [0.83, 2.72, 33.74], [1.83, 13.68, 32.36], [5.42, 3.27, 32.34], [3.91, 0.05, 32.35], [3.65, 3.01, 32.35], [5.68, 0.31, 32.35], [4.67, 1.66, 30.95], [1.09, 0.86, 30.9], [2.58, 2.43, 30.93], [2.82, 0.61, 30.92], [0.85, 2.69, 30.92], [1.83, 13.69, 29.65], [5.31, 3.36, 29.82], [4.01, 14.34, 29.78], [3.65, 3.04, 29.65], [5.64, 0.22, 29.67], [1.84, 4.06, 37.78], [5.31, 8.21, 37.7], [4.03, 4.72, 37.7], [3.66, 7.89, 37.79], [5.68, 5.05, 37.78], [4.67, 6.47, 36.5], [1.1, 5.71, 36.59], [2.58, 7.22, 36.59], [2.86, 5.4, 36.57], [0.82, 7.53, 36.57], [1.84, 4.06, 35.11], [5.41, 8.09, 35.13], [3.92, 4.84, 35.13], [3.65, 7.8, 35.13], [5.69, 5.14, 35.12], [4.67, 6.47, 33.75], [1.08, 5.66, 33.74], [2.59, 7.27, 33.74], [2.85, 5.41, 33.74], [0.83, 7.53, 33.74], [1.84, 4.07, 32.36], [5.44, 8.06, 32.34], [3.91, 4.88, 32.33], [3.67, 7.81, 32.33], [0.03, 5.14, 32.33], [4.69, 6.48, 30.89], [1.11, 5.69, 30.85], [2.58, 7.26, 30.87], [2.84, 5.42, 30.88], [0.84, 7.56, 30.87], [1.87, 4.02, 29.66], [5.38, 8.28, 29.62], [4.01, 4.74, 29.71], [3.73, 7.94, 29.7], [0.05, 5.02, 29.53], [1.84, 8.87, 37.78], [5.31, 13.02, 37.7], [4.03, 9.53, 37.7], [3.66, 12.7, 37.79], [5.68, 9.86, 37.78], [4.67, 11.28, 36.5], [1.1, 10.52, 36.59], [2.58, 12.03, 36.59], [2.86, 10.21, 36.57], [0.82, 12.34, 36.57], [1.84, 8.87, 35.11], [5.41, 12.9, 35.13], [3.92, 9.65, 35.13], [3.65, 12.61, 35.13], [5.69, 9.95, 35.12], [4.67, 11.28, 33.75], [1.08, 10.47, 33.74], [2.59, 12.08, 33.74], [2.85, 10.22, 33.74], [0.83, 12.34, 33.74], [1.84, 8.87, 32.34], [5.42, 12.87, 32.35], [3.91, 9.68, 32.33], [3.65, 12.62, 32.34], [0.02, 9.93, 32.32], [4.66, 11.27, 30.97], [1.11, 10.48, 30.87], [2.53, 12.03, 30.89], [2.86, 10.2, 30.9], [0.81, 12.32, 30.92], [1.88, 8.86, 29.59], [5.25, 13.0, 29.81], [4.03, 9.63, 29.61], [3.62, 12.67, 29.65], [0.07, 10.04, 29.44]], "largest_force_eV_per_A": 0.087}, "notes_on_the_results": {"warnings": ["The comparison with measurements had no search of the whole zone, and took every spin–orbit shift from r²SCAN, so it doesn't test how the edges of ZnAs are found here."]}, "run_times": ["structure search with the learned potential PET-MAD and D3 (201 atoms): 397 s on 16 vCPUs (AMD EPYC).", "r²SCAN+rVV10 potentials and edges of a bulk crystal in our DFT code (16 atoms): 7 s on 16 vCPUs (AMD EPYC).", "HSE06 band edges of a bulk crystal in our DFT code (16 atoms): 13 s on 16 vCPUs (AMD EPYC).", "r²SCAN+rVV10 relaxation of a slab in our DFT code, 3 runs (96 to 201 atoms): 103 to 1,411 s each on 16 vCPUs (Intel Xeon).", "r²SCAN+rVV10 single point of a slab in our DFT code, 3 runs (96 to 201 atoms): 44 to 450 s each on 16 vCPUs (Intel Xeon).", "HSE06 band edges of ZnAs, at listed points and over the zone, in our DFT code (16 atoms): 15 s on 16 vCPUs (AMD EPYC)."]}